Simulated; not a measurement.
{"formula": "LaNi4Pd", "space_group": "Cmmm", "property": "magnetic ground state among collinear orders", "method": {"name": "r²SCAN", "program": "dft", "known_error": "On metals of V to Ni other than oxides and halides in our tests, it told rightly whether a magnet has a net moment or is an antiferromagnet in 82 of 96, made strong magnets' net moments 14% too large on average, and gave moments to 13 of 22 that have no magnetic order. Its competing phases and elements may have used one too. Put on one zero, their energies agreed within 0.13 meV per atom in nine of ten, but about one magnetic run in fifty ended in another state."}, "notes": ["The moments are spins alone, and a site's is that within a sphere whose radius is about 0.4 of its atom's shortest bond.", "A label such as Ni1 counts that element's sites, in the structure's order.", "Moments that are too large can reverse the polarisation's sign, as they do in iron.", "In our tests r²SCAN made most magnetic metals' net moments too large, a few by over half. A weak moment can be several times too large, and even a large one may not be real."], "caution": "Some of these results are doubtful; see the notes after them.", "values": {"magnetic_order": "ferromagnetic", "kind_of_order_is_decided_in_this_method": true, "net_moment_μB_per_formula_unit": 1.66, "magnetisation_T": 0.22, "site_moments_μB": {"La": -0.08, "Ni1": 0.55, "Ni2": 0.45, "Pd": 0.11}, "spin_polarisation_at_fermi_level_percent": -60, "list_of_orders": [{"order": "parallel spins", "energy_meV_per_magnetic_atom": 0}, {"order": "spins opposed in all of the Ni2–Ni2 pairs at 3.45 Å, none of the Ni1–Ni1 pairs at 4.00 Å and all at 4.58 Å", "energy_meV_per_magnetic_atom": 24}, {"order": "spins opposed in all of the Ni1–Ni1 pairs at 4.00 Å and all at 4.58 Å (0.4 μB on only half of the Ni)", "energy_meV_per_magnetic_atom": 26}]}, "structure": {"cell": {"a": 4.872, "b": 9.166, "c": 4.001}, "sites": [["La", "2a", 0, 0, 0], ["Ni", "4f", 0.25, 0.25, 0.5], ["Ni", "4i", 0, 0.3116, 0], ["Pd", "2c", 0.5, 0, 0.5]], "relaxed_in": "r²SCAN", "starting_structure": "a guess, made by putting other elements into another crystal's structure, and relaxing or resizing it with learned potentials"}, "ground_state": {"method": "r²SCAN", "program": "dft", "energy_above_hull_meV_per_atom": 14}, "notes_on_the_results": {"notes": ["By their coarse meshes of k-points, the list's energies can be several meV off.", "The polarisation is averaged over about 0.1 eV, and is negative since it favours the minority spin.", "This is the lowest state found from 16 collinear starts. The list's distances and energies, per Ni, are from rougher runs with fewer k-points, on the structure relaxed from parallel spins. With the two compared states relaxed and with the full k-points, the best other state lies 24 meV per Ni higher. The list leaves out further states, from +28 up."]}}